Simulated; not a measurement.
{"material": "Im-3m Cs(110) on Pmn2₁ AgCd₂GaS₄(010)", "family": "metals on semiconductors and insulators", "design": {"substrate": "AgCd2GaS4", "film": "Cs", "fit": 1}, "method": "One abrupt interface between two stoichiometric slabs in vacuum, at 0 K, with the film strained to the substrate. Indices are on the axes of each space group's standard setting. Each crystal was relaxed beforehand in r²SCAN+rVV10 in VASP. The learned potential PET-MAD ranked its faces and endings, and with D3 chose the arrangement, and but for magnetic metals and some other magnets set the film's thinning and inner displacements and each slab's far face, which DFT holds as they are. r²SCAN+rVV10 in our DFT code (PAW, 480 eV, dipole correction) relaxed up to 6 Å on each side of the interface, and the same atoms of each slab alone, for up to three pairs of endings. The values are those of the pair with the highest work of separation less the cost of its two cuts, which is the potential's less what the bare slabs gain in DFT. Band edges are those of the unstrained bulk crystals in HSE06, plus any spin–orbit shift from r²SCAN in VASP, lined up by the atoms' potentials in each slab's middle, and followed to the interface along any field there.", "check_against_measurements": {"summary": "The barriers were compared with published measurements on 249 pairs, whatever face was measured and with a pair's two barriers related by its measured gap, and were 0.45 eV off for electrons and 0.53 for holes (root mean square), with the largest misses on wide gaps. Their differences between two substrates under one metal beat predicting none, though for electrons only narrowly without the gaps of over 5 eV, but those between two metals on one substrate didn't: they were 0.44 eV off against 0.38, though 70% of those measured at 0.2 eV or more had the right sign. The works were compared with those of 62 pairs, mostly from liquid drops on ceramics or glass and then raised by 28% (the median by which the solid metals' calculated surface energies exceed their liquids' measured surface tensions), and were 0.76 J/m² too high on average, most of all on nitrides, SiC and diamond, and their differences were worse than predicting none (1.04 against 0.54 J/m²). The dipole is unchecked. Where two metals' barriers were calculated to differ by 0.65 eV or more, the measured difference was typically a third of that, so a ranking of metals is the calculation's, and may not hold in real contacts. The 25 electron barriers that were calculated at 0.6 eV or less, with 1.5 eV or more for holes, were 0.5 eV too low on average. About a fifth of the library was added after this comparison: most of its magnets, ordered alloys and semimetals, every crystal of over 24 atoms, and those with Pr, Nd or a noble gas. Eleven electron barriers with those metals, seven of them Cr's, were then 0.77 eV off, or 0.43 without Cr on BN, which was 2.2 eV too low. Three more were stopped unfinished.", "properties": {"electron barrier": {"bar": "missed, with an error in a change of substrate of 0.63 eV, against a bar of 0.40 and 1.31 for predicting no change", "least_change_taken_as_resolved": "0.65 eV"}, "hole barrier": {"bar": "missed, with an error in a change of substrate of 0.80 eV, against a bar of 0.40 and 1.71 for predicting no change", "least_change_taken_as_resolved": "0.8 eV"}}, "failed": {"a barrier's change between two metals on one substrate": "an error of 0.44 eV, against a bar of 0.40 and 0.38 for predicting no change", "work of separation": "an error in a change of 1.04 J/m², against a bar of 0.45 and 0.54 for predicting no change"}}, "known_limit": "Against measurements of liquid metals on crystals with a gap, this method's works of separation did worse than predicting no change. They are those of ideal, clean faces, and can be many times the measured ones, above all on diamond, SiC and nitrides.", "warnings": ["Nothing tests how far the two crystals would react in time, or whether this interface could be grown. Other faces, endings or oxygen contents can give very different values."], "caution": "Some of these results are doubtful; see the notes after them.", "substrate": {"formula": "AgCd2GaS4", "space_group": "Pmn2_1", "lattice_lengths_A": [8.135, 6.902, 6.609], "face": "(010)", "cells_in_the_ending": 1, "outer_planes_before_relaxing": "Cd₂S₂, AgGaS₂ at 1.1 Å", "on_the_relaxed_bare_face": "each element's outermost atom lies at a depth of 0.0 Å for S, 0.8 Å for Cd, 1.1 Å for Ga and 1.2 Å for Ag", "hse06_gap_eV": 2.23, "r2scan_rvv10_gap_without_spin_orbit_coupling_eV": 1.56, "spin_orbit_coupling_included": true, "bare_ionisation_energy_eV": 6.63, "bare_electron_affinity_eV": 4.4}, "film": {"formula": "Cs", "space_group": "Im-3m", "lattice_lengths_A": [6.161, 6.161, 6.161], "face": "(110)", "cells_in_the_ending": 1, "outer_planes_before_relaxing": "Cs, Cs at 4.4 Å", "note": "The lattice lengths are the unstrained crystal's, and the bare levels the strained film's.", "bare_work_function_eV": 2.16}, "fit": "4 cells of Cs(110) on 2 of AgCd₂GaS₄(010), with [1-1-1] along [101], in 107.5 Å² and 140 atoms; the film is strained by +2.9% and −2.6% in the plane and +0.5% along its normal", "values": {"electron_barrier_eV": -0.35, "hole_barrier_eV": 2.57, "work_of_separation_J_per_m2": 0.76, "shortest_distance_across_A": 3.33, "interface_dipole_eV": -1.89}, "standard_errors": {"electron_barrier_eV": 0.35, "hole_barrier_eV": 0.35, "interface_dipole_eV": 0.35}, "definitions": {"electron_barrier_eV": "The substrate's conduction edge less the Fermi level.", "hole_barrier_eV": "The Fermi level less the substrate's valence edge.", "work_of_separation_J_per_m2": "The energy to part the interface into two relaxed slabs, with the film still strained.", "shortest_distance_across_A": "The shortest distance between an atom of the substrate and one of the film.", "interface_dipole_eV": "How far joining raises the film's levels against the substrate's, from where a common vacuum level puts them.", "standard_errors": "Rough allowances for tied endings, a field in a slab, charge in r²SCAN's bands or a semimetal's gap on the k-mesh. They aren't statistical, and leave out the method's own error."}, "search": ["the learned potential PET-MAD, with D3's dispersion, relaxed 32 placings, and has a work of separation of 0.87 J/m² for this one", "AgCd₂GaS₄ ends, before relaxing and in one cell of its face, in Cd₂S₂, AgGaS₂ at 1.1 Å"], "other_endings": [], "bonding": "shortest distance across 3.33 Å (Cs–S, the film's atom first); contacts within 1.17 times their covalent radii and 0.7 Å of both atoms' shortest: Cs–S 11.2 per nm² at 3.33–3.86 Å, Cs–Ag 1.9 per nm² at 3.55–3.66 Å, Cs–Cd 5.6 per nm² at 3.71–4.12 Å", "structure": {"cell_A": [[6.609, 8.135, 0.0], [-6.609, 8.135, 0.0], [0.0, 0.0, 50.4]], "symbols": "Cd Cd S S S Ga Ag S S Ag Ga S S S Cd Cd Cd Cd S S S Ga Ag S S Ag Ga S S S Cd Cd Cd Cd S S S Ga Ag S S Ag Ga S S S Cd Cd Cd Cd S S S Ga Ag S S Ag Ga S S S Cd Cd Cd Cd S S S Ga Ag S S Ag Ga S S S Cd Cd Cd Cd S S S Ga Ag S S Ag Ga S S S Cd Cd Cd Cd S S S Ga Ag S S Ag Ga S S S Cd Cd Cd Cd S S S Ga Ag S S Ag Ga S S S Cd Cd Cs Cs Cs Cs Cs Cs Cs Cs Cs Cs Cs Cs", "substrate_atoms": 128, "positions_from_the_learned_potential_A": [[-2.85, 10.18, 7.77], [3.75, 6.09, 7.78], [-0.57, 10.33, 7.0], [-0.57, 14.09, 7.01], [2.34, 4.07, 8.05], [0.03, 4.07, 8.08], [6.53, 8.15, 8.2], [-4.09, 8.14, 8.51], [-0.71, 12.2, 10.3], [-3.26, 12.2, 10.41], [-3.29, 8.14, 10.65], [-1.02, 8.14, 10.63], [-4.04, 10.03, 11.63], [2.57, 6.24, 11.63], [0.03, 2.06, 11.64], [0.03, 6.08, 11.64], [-3.27, 10.15, 14.05], [3.33, 6.12, 14.05], [-0.74, 10.31, 14.06], [-0.74, 14.1, 14.06], [2.29, 4.07, 15.07], [0.01, 4.07, 15.08], [-6.6, 8.14, 15.18], [-4.07, 8.14, 15.37], [-0.76, 12.2, 17.22], [-3.3, 12.2, 17.41], [-3.29, 8.14, 17.51], [-1.02, 8.14, 17.52], [-4.04, 10.03, 18.53], [2.57, 6.24, 18.53], [0.03, 2.06, 18.54], [0.03, 6.08, 18.54], [-3.27, 10.15, 20.95], [3.33, 6.12, 20.95], [-0.74, 10.31, 20.96], [-0.74, 14.1, 20.96], [2.29, 4.07, 21.97], [0.01, 4.07, 21.98], [-6.6, 8.14, 22.09], [-4.07, 8.14, 22.27], [-0.76, 12.2, 24.13], [-3.3, 12.2, 24.31], [-3.29, 8.14, 24.41], [-1.02, 8.14, 24.42], [-4.04, 10.03, 25.43], [2.57, 6.24, 25.43], [0.03, 2.06, 25.44], [0.03, 6.08, 25.44], [-3.27, 10.13, 27.81], [3.33, 6.17, 27.83], [-0.74, 10.22, 27.86], [-0.74, 14.1, 27.91], [2.23, 4.06, 28.78], [-0.06, 4.08, 28.69], [-6.53, 8.05, 29.14], [-3.97, 8.14, 29.25], [-0.67, 12.05, 31.08], [3.46, 4.32, 30.94], [-3.06, 8.16, 31.39], [-0.84, 8.36, 31.65], [-3.97, 10.02, 32.43], [2.61, 6.29, 32.47], [0.55, 1.99, 31.15], [0.45, 6.26, 31.2], [3.76, 10.18, 7.77], [-2.86, 6.09, 7.78], [-0.57, 2.19, 7.0], [-0.57, 5.96, 7.01], [2.34, 12.2, 8.05], [0.03, 12.21, 8.08], [-0.08, 8.15, 8.2], [2.52, 8.14, 8.51], [-0.71, 4.07, 10.3], [-3.26, 4.07, 10.41], [3.31, 8.14, 10.65], [5.59, 8.14, 10.63], [2.57, 10.03, 11.63], [-4.04, 6.24, 11.63], [0.03, 10.19, 11.64], [0.03, 14.21, 11.64], [3.33, 10.15, 14.05], [-3.27, 6.12, 14.05], [-0.74, 2.17, 14.06], [-0.74, 5.96, 14.06], [2.29, 12.2, 15.07], [0.01, 12.2, 15.08], [0.01, 8.14, 15.18], [2.54, 8.14, 15.37], [-0.76, 4.07, 17.22], [-3.3, 4.07, 17.41], [3.32, 8.14, 17.51], [5.59, 8.14, 17.52], [2.57, 10.03, 18.53], [-4.04, 6.24, 18.53], [0.03, 10.19, 18.54], [0.03, 14.21, 18.54], [3.33, 10.15, 20.95], [-3.27, 6.12, 20.95], [-0.74, 2.17, 20.96], [-0.74, 5.96, 20.96], [2.29, 12.2, 21.97], [0.01, 12.2, 21.98], [0.01, 8.14, 22.09], [2.54, 8.14, 22.27], [-0.76, 4.07, 24.13], [-3.3, 4.07, 24.31], [3.32, 8.14, 24.41], [5.59, 8.14, 24.42], [2.57, 10.03, 25.43], [-4.04, 6.24, 25.43], [0.03, 10.19, 25.44], [0.03, 14.21, 25.44], [3.29, 10.12, 27.83], [-3.29, 6.14, 27.81], [-0.75, 2.07, 27.89], [-0.74, 6.08, 27.88], [2.25, 12.21, 28.82], [-0.06, 12.12, 28.89], [0.07, 8.23, 29.22], [2.66, 8.16, 29.31], [-0.78, 4.09, 30.88], [3.08, 11.97, 31.15], [3.44, 8.22, 31.48], [5.76, 8.08, 31.69], [3.02, 10.06, 32.73], [-3.82, 6.24, 32.4], [1.27, 12.04, 33.93], [0.57, 14.16, 31.27], [1.77, 9.63, 43.4], [2.6, 6.58, 39.03], [0.87, 8.37, 34.53], [-1.53, 5.56, 43.4], [-0.71, 2.52, 39.03], [-1.56, 4.26, 34.13], [-3.18, 11.67, 43.4], [-2.36, 8.62, 39.03], [-2.34, 12.16, 34.35], [0.12, 15.73, 43.4], [0.94, 12.68, 39.03], [-5.66, 7.96, 34.65]], "relaxed_positions_A": [[-2.85, 10.18, 7.77], [3.75, 6.09, 7.78], [-0.57, 10.33, 7.0], [-0.57, 14.09, 7.01], [2.34, 4.07, 8.05], [0.03, 4.07, 8.08], [6.53, 8.15, 8.2], [-4.09, 8.14, 8.51], [-0.71, 12.2, 10.3], [-3.26, 12.2, 10.41], [-3.29, 8.14, 10.65], [-1.02, 8.14, 10.63], [-4.04, 10.03, 11.63], [2.57, 6.24, 11.63], [0.03, 2.06, 11.64], [0.03, 6.08, 11.64], [-3.27, 10.15, 14.05], [3.33, 6.12, 14.05], [-0.74, 10.31, 14.06], [-0.74, 14.1, 14.06], [2.29, 4.07, 15.07], [0.01, 4.07, 15.08], [-6.6, 8.14, 15.18], [-4.07, 8.14, 15.37], [-0.76, 12.2, 17.22], [-3.3, 12.2, 17.41], [-3.29, 8.14, 17.51], [-1.02, 8.14, 17.52], [-4.04, 10.03, 18.53], [2.57, 6.24, 18.53], [0.03, 2.06, 18.54], [0.03, 6.08, 18.54], [-3.27, 10.15, 20.95], [3.33, 6.12, 20.95], [-0.74, 10.31, 20.96], [-0.74, 14.1, 20.96], [2.29, 4.07, 21.97], [0.01, 4.07, 21.98], [-6.6, 8.14, 22.09], [-4.07, 8.14, 22.27], [-0.76, 12.2, 24.13], [-3.3, 12.2, 24.31], [-3.29, 8.14, 24.41], [-1.02, 8.14, 24.42], [-4.04, 10.03, 25.43], [2.57, 6.24, 25.43], [0.03, 2.06, 25.44], [0.03, 6.08, 25.44], [-3.29, 10.12, 27.85], [3.33, 6.19, 27.86], [-0.76, 10.24, 27.84], [-0.73, 14.1, 27.89], [2.25, 4.08, 28.8], [-0.05, 4.09, 28.71], [-6.57, 8.07, 29.14], [-3.98, 8.14, 29.28], [-0.68, 12.04, 31.06], [3.42, 4.24, 31.05], [-3.06, 8.18, 31.42], [-0.84, 8.42, 31.63], [-3.95, 10.04, 32.44], [2.58, 6.27, 32.47], [0.54, 1.98, 31.17], [0.39, 6.29, 31.27], [3.76, 10.18, 7.77], [-2.86, 6.09, 7.78], [-0.57, 2.19, 7.0], [-0.57, 5.96, 7.01], [2.34, 12.2, 8.05], [0.03, 12.21, 8.08], [-0.08, 8.15, 8.2], [2.52, 8.14, 8.51], [-0.71, 4.07, 10.3], [-3.26, 4.07, 10.41], [3.31, 8.14, 10.65], [5.59, 8.14, 10.63], [2.57, 10.03, 11.63], [-4.04, 6.24, 11.63], [0.03, 10.19, 11.64], [0.03, 14.21, 11.64], [3.33, 10.15, 14.05], [-3.27, 6.12, 14.05], [-0.74, 2.17, 14.06], [-0.74, 5.96, 14.06], [2.29, 12.2, 15.07], [0.01, 12.2, 15.08], [0.01, 8.14, 15.18], [2.54, 8.14, 15.37], [-0.76, 4.07, 17.22], [-3.3, 4.07, 17.41], [3.32, 8.14, 17.51], [5.59, 8.14, 17.52], [2.57, 10.03, 18.53], [-4.04, 6.24, 18.53], [0.03, 10.19, 18.54], [0.03, 14.21, 18.54], [3.33, 10.15, 20.95], [-3.27, 6.12, 20.95], [-0.74, 2.17, 20.96], [-0.74, 5.96, 20.96], [2.29, 12.2, 21.97], [0.01, 12.2, 21.98], [0.01, 8.14, 22.09], [2.54, 8.14, 22.27], [-0.76, 4.07, 24.13], [-3.3, 4.07, 24.31], [3.32, 8.14, 24.41], [5.59, 8.14, 24.42], [2.57, 10.03, 25.43], [-4.04, 6.24, 25.43], [0.03, 10.19, 25.44], [0.03, 14.21, 25.44], [3.3, 10.12, 27.86], [-3.28, 6.16, 27.85], [-0.74, 2.1, 27.87], [-0.72, 6.08, 27.87], [2.25, 12.22, 28.81], [-0.06, 12.12, 28.9], [0.07, 8.26, 29.21], [2.64, 8.16, 29.33], [-0.8, 4.1, 30.88], [3.12, 12.0, 31.16], [3.41, 8.21, 31.52], [5.72, 8.07, 31.7], [2.97, 10.06, 32.72], [-3.8, 6.25, 32.41], [1.25, 12.04, 33.93], [0.55, 14.16, 31.36], [1.81, 9.43, 43.35], [2.64, 6.38, 38.97], [0.84, 8.39, 34.65], [-1.49, 5.36, 43.35], [-0.67, 2.31, 38.97], [-1.56, 4.22, 34.24], [-3.14, 11.47, 43.35], [-2.32, 8.42, 38.97], [-2.41, 12.19, 34.51], [0.16, 15.53, 43.35], [0.99, 12.48, 38.97], [-5.64, 7.96, 34.74]], "largest_force_eV_per_A": 0.028}, "notes_on_the_results": {"warnings": ["The Fermi level has reached r²SCAN's own conduction band, whose carriers hold it back, so the barriers are less sure. The edges are read just behind the relaxed atoms.", "A negative barrier's size isn't reliable, since the edges were corrected after the charge had settled, and the k-mesh misses the band's extremum. It means that there is little or no barrier, and that the other is about the gap.", "The joined cell has rearranged, moving an atom of Cd in AgCd₂GaS₄ by 2.7 Å and an atom of Cs in Cs by 1.4 Å, and another search could end elsewhere."]}, "run_times": ["structure search with the learned potential PET-MAD and D3 (140 atoms): 389 s on 16 vCPUs (AMD EPYC).", "r²SCAN+rVV10 potentials and edges of a bulk crystal in our DFT code (16 atoms): 10 s on 16 vCPUs (AMD EPYC).", "HSE06 band edges of a bulk crystal in our DFT code (16 atoms): 14 s on 16 vCPUs (AMD EPYC).", "r²SCAN+rVV10 relaxation of a slab in our DFT code, 2 runs (12 to 140 atoms): 53 to 2,008 s each on 16 vCPUs (AMD EPYC, Intel Xeon).", "r²SCAN+rVV10 single point of a slab in our DFT code (140 atoms): 592 s on 60 vCPUs (AMD EPYC).", "r²SCAN+rVV10 relaxation of a slab in our DFT code (128 atoms): 179 s on 16 vCPUs (Intel Xeon).", "r²SCAN+rVV10 single point of a slab in our DFT code (128 atoms): 391 s on 16 vCPUs (AMD EPYC).", "r²SCAN+rVV10 single point of a slab in our DFT code (12 atoms): 33 s on 16 vCPUs (AMD EPYC)."]}